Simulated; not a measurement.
{"material": "Im-3m W(100) on Cmcm CaPtO₃(011)", "family": "metals on semiconductors and insulators", "design": {"substrate": "CaPtO3", "film": "W", "fit": 1}, "method": "One abrupt interface between two stoichiometric slabs in vacuum, at 0 K, with the film strained to the substrate. Indices are on the axes of each space group's standard setting. Each crystal was relaxed beforehand in r²SCAN+rVV10 in VASP. The learned potential PET-MAD ranked its faces and endings, and with D3 chose the arrangement, and but for magnetic metals and some other magnets set the film's thinning and inner displacements and each slab's far face, which DFT holds as they are. r²SCAN+rVV10 in our DFT code (PAW, 480 eV, dipole correction) relaxed up to 6 Å on each side of the interface, and the same atoms of each slab alone, for up to three pairs of endings. The values are those of the pair with the highest work of separation less the cost of its two cuts, which is the potential's less what the bare slabs gain in DFT. Band edges are those of the unstrained bulk crystals in HSE06, plus any spin–orbit shift from r²SCAN in VASP, lined up by the atoms' potentials in each slab's middle, and followed to the interface along any field there.", "check_against_measurements": {"summary": "The barriers were compared with published measurements on 249 pairs, whatever face was measured and with a pair's two barriers related by its measured gap, and were 0.45 eV off for electrons and 0.53 for holes (root mean square), with the largest misses on wide gaps. Their differences between two substrates under one metal beat predicting none, though for electrons only narrowly without the gaps of over 5 eV, but those between two metals on one substrate didn't: they were 0.44 eV off against 0.38, though 70% of those measured at 0.2 eV or more had the right sign. The works were compared with those of 62 pairs, mostly from liquid drops on ceramics or glass and then raised by 28% (the median by which the solid metals' calculated surface energies exceed their liquids' measured surface tensions), and were 0.76 J/m² too high on average, most of all on nitrides, SiC and diamond, and their differences were worse than predicting none (1.04 against 0.54 J/m²). The dipole is unchecked. Where two metals' barriers were calculated to differ by 0.65 eV or more, the measured difference was typically a third of that, so a ranking of metals is the calculation's, and may not hold in real contacts. The 25 electron barriers that were calculated at 0.6 eV or less, with 1.5 eV or more for holes, were 0.5 eV too low on average. About a fifth of the library was added after this comparison: most of its magnets, ordered alloys and semimetals, every crystal of over 24 atoms, and those with Pr, Nd or a noble gas. Eleven electron barriers with those metals, seven of them Cr's, were then 0.77 eV off, or 0.43 without Cr on BN, which was 2.2 eV too low. Three more were stopped unfinished.", "properties": {"electron barrier": {"bar": "missed, with an error in a change of substrate of 0.63 eV, against a bar of 0.40 and 1.31 for predicting no change", "least_change_taken_as_resolved": "0.65 eV"}, "hole barrier": {"bar": "missed, with an error in a change of substrate of 0.80 eV, against a bar of 0.40 and 1.71 for predicting no change", "least_change_taken_as_resolved": "0.8 eV"}}, "failed": {"a barrier's change between two metals on one substrate": "an error of 0.44 eV, against a bar of 0.40 and 0.38 for predicting no change", "work of separation": "an error in a change of 1.04 J/m², against a bar of 0.45 and 0.54 for predicting no change"}}, "known_limit": "Against measurements of liquid metals on crystals with a gap, this method's works of separation did worse than predicting no change. They are those of ideal, clean faces, and can be many times the measured ones, above all on diamond, SiC and nitrides. Our DFT code often warns that a k-mesh, which is shifted off Γ, lacks the crystal's symmetry. For 107 bulk crystals with that warning, the HSE06 gaps were within 0.1 eV of VASP's. Its effect on the slabs is untested.", "warnings": ["Nothing tests how far the two crystals would react in time, or whether this interface could be grown. Other faces, endings or oxygen contents can give very different values."], "caution": "Some of these results are doubtful; see the notes after them.", "substrate": {"formula": "CaPtO3", "space_group": "Cmcm", "lattice_lengths_A": [3.142, 9.849, 7.357], "face": "(011)", "cells_in_the_ending": 1, "outer_planes_before_relaxing": "O₂, O at 0.6 Å, Ca₂Pt₂ at 1.0 Å, O at 1.5 Å", "on_the_relaxed_bare_face": "each element's outermost atom lies at a depth of 0.0 Å for O, 0.8 Å for Ca and 0.9 Å for Pt", "hse06_gap_eV": 3.11, "r2scan_rvv10_gap_without_spin_orbit_coupling_eV": 1.64, "spin_orbit_coupling_included": true, "bare_ionisation_energy_eV": 7.15, "bare_electron_affinity_eV": 4.04}, "film": {"formula": "W", "space_group": "Im-3m", "lattice_lengths_A": [3.159, 3.159, 3.159], "face": "(100)", "cells_in_the_ending": 1, "outer_planes_before_relaxing": "W, W at 1.6 Å", "note": "The lattice lengths are the unstrained crystal's, and the bare levels the strained film's.", "bare_work_function_eV": 4.29}, "fit": "4 cells of W(100) on 1 of CaPtO₃(011), with [001] along [100], in 38.6 Å² and 112 atoms; the film is strained by −0.5% and −2.7% in the plane and +1.3% along its normal", "values": {"electron_barrier_eV": 1.4, "hole_barrier_eV": 1.71, "work_of_separation_J_per_m2": 5.65, "shortest_distance_across_A": 1.88, "interface_dipole_eV": -1.14}, "standard_errors": {}, "definitions": {"electron_barrier_eV": "The substrate's conduction edge less the Fermi level.", "hole_barrier_eV": "The Fermi level less the substrate's valence edge.", "work_of_separation_J_per_m2": "The energy to part the interface into two relaxed slabs, with the film still strained.", "shortest_distance_across_A": "The shortest distance between an atom of the substrate and one of the film.", "interface_dipole_eV": "How far joining raises the film's levels against the substrate's, from where a common vacuum level puts them."}, "search": ["the learned potential PET-MAD, with D3's dispersion, relaxed 32 placings, and has a work of separation of 5.63 J/m² for this one", "CaPtO₃ ends, before relaxing and in one cell of its face, in O₂, O at 0.6 Å, Ca₂Pt₂ at 1.0 Å, O at 1.5 Å"], "other_endings": [], "bonding": "shortest distance across 1.88 Å (W–O, the film's atom first); contacts within 1.17 times their covalent radii and 0.7 Å of both atoms' shortest: W–O 15.5 per nm² at 1.88–2.27 Å, W–Pt 2.6 per nm² at 2.95 Å", "structure": {"cell_A": [[3.142, 0.0, 0.0], [0.0, 12.293, 0.0], [0.0, 0.0, 50.4]], "symbols": "O O O Ca Pt Pt Ca O O O O O O Ca Pt Pt Ca O O O O O O Ca Pt Pt Ca O O O O O O Ca Pt Pt Ca O O O O O O Ca Pt Pt Ca O O O O O O Ca Pt Pt Ca O O O O O O Ca Pt Pt Ca O O O O O O Ca Pt Pt Ca O O O W W W W W W W W W W W W W W W W W W W W W W W W W W W W W W W W", "substrate_atoms": 80, "positions_from_the_learned_potential_A": [[1.57, 2.18, 7.45], [3.14, 4.69, 7.39], [3.14, 7.94, 7.84], [1.57, 0.0, 8.51], [0.0, 3.03, 8.38], [1.57, 9.11, 8.33], [1.57, 5.94, 8.27], [3.14, 10.44, 8.61], [3.14, 1.27, 9.4], [1.57, 3.84, 9.45], [0.0, 6.23, 10.28], [1.57, 8.82, 10.31], [1.57, 11.92, 10.88], [3.14, 3.97, 11.29], [1.57, 7.05, 11.3], [3.14, 0.86, 11.35], [0.0, 10.12, 11.38], [1.57, 2.08, 11.82], [1.57, 5.31, 12.31], [0.0, 7.87, 12.34], [1.57, 10.2, 13.24], [3.14, 0.47, 13.29], [3.14, 3.63, 13.8], [1.57, 7.92, 14.27], [0.0, 11.01, 14.28], [1.57, 4.86, 14.28], [1.57, 1.8, 14.28], [0.0, 6.09, 14.76], [0.0, 9.25, 15.26], [1.57, 11.82, 15.32], [3.14, 1.85, 16.19], [1.57, 4.41, 16.24], [1.57, 7.58, 16.74], [3.14, 11.87, 17.22], [1.57, 2.66, 17.22], [0.0, 8.81, 17.22], [0.0, 5.74, 17.23], [1.57, 10.03, 17.71], [1.57, 0.9, 18.21], [0.0, 3.47, 18.26], [1.57, 5.79, 19.13], [0.0, 8.36, 19.19], [0.0, 11.52, 19.69], [1.57, 3.52, 20.16], [0.0, 6.6, 20.17], [1.57, 0.46, 20.17], [1.57, 9.69, 20.18], [0.0, 1.68, 20.65], [0.0, 4.85, 21.16], [1.57, 7.41, 21.21], [0.0, 9.74, 22.08], [1.57, 0.01, 22.13], [1.57, 3.18, 22.64], [3.14, 7.47, 23.11], [1.57, 10.55, 23.12], [0.0, 4.4, 23.12], [0.0, 1.34, 23.13], [1.57, 5.63, 23.6], [1.57, 8.79, 24.1], [0.0, 11.36, 24.16], [1.58, 1.35, 25.0], [3.13, 3.91, 25.06], [3.14, 7.13, 25.55], [1.58, 11.56, 26.11], [0.01, 2.12, 26.03], [1.57, 8.33, 26.05], [1.56, 5.22, 25.98], [3.14, 9.56, 26.63], [0.01, 0.5, 27.24], [1.58, 2.88, 27.09], [3.08, 5.14, 27.89], [1.58, 7.68, 27.97], [1.65, 8.56, 30.61], [0.05, 2.56, 28.84], [1.51, 5.89, 28.92], [0.14, 11.45, 30.61], [0.04, 8.89, 28.95], [1.69, 1.93, 30.51], [1.54, 4.2, 29.94], [3.04, 6.6, 30.07], [0.19, 8.35, 43.01], [1.76, 6.81, 41.57], [0.18, 8.35, 39.92], [1.75, 6.81, 38.35], [0.18, 8.34, 36.74], [1.75, 6.79, 35.12], [0.16, 8.31, 33.57], [1.72, 9.82, 32.05], [0.19, 5.28, 43.01], [1.76, 3.74, 41.57], [0.18, 5.28, 39.92], [1.75, 3.74, 38.35], [0.19, 5.28, 36.72], [1.76, 3.76, 35.14], [0.24, 5.25, 33.39], [1.92, 6.88, 31.82], [0.19, 2.2, 43.01], [1.76, 0.67, 41.57], [0.18, 2.2, 39.92], [1.75, 0.67, 38.35], [0.18, 2.22, 36.74], [1.75, 0.67, 35.18], [0.17, 2.23, 33.58], [1.72, 3.72, 31.8], [0.19, 11.42, 43.01], [1.76, 9.89, 41.57], [0.18, 11.42, 39.92], [1.75, 9.89, 38.35], [0.18, 11.42, 36.76], [1.75, 9.89, 35.17], [0.18, 11.43, 33.59], [1.73, 0.81, 32.03]], "relaxed_positions_A": [[1.57, 2.18, 7.45], [3.14, 4.69, 7.39], [3.14, 7.94, 7.84], [1.57, 0.0, 8.51], [0.0, 3.03, 8.38], [1.57, 9.11, 8.33], [1.57, 5.94, 8.27], [3.14, 10.44, 8.61], [3.14, 1.27, 9.4], [1.57, 3.84, 9.45], [0.0, 6.23, 10.28], [1.57, 8.82, 10.31], [1.57, 11.92, 10.88], [3.14, 3.97, 11.29], [1.57, 7.05, 11.3], [3.14, 0.86, 11.35], [0.0, 10.12, 11.38], [1.57, 2.08, 11.82], [1.57, 5.31, 12.31], [0.0, 7.87, 12.34], [1.57, 10.2, 13.24], [3.14, 0.47, 13.29], [3.14, 3.63, 13.8], [1.57, 7.92, 14.27], [0.0, 11.01, 14.28], [1.57, 4.86, 14.28], [1.57, 1.8, 14.28], [0.0, 6.09, 14.76], [0.0, 9.25, 15.26], [1.57, 11.82, 15.32], [3.14, 1.85, 16.19], [1.57, 4.41, 16.24], [1.57, 7.58, 16.74], [3.14, 11.87, 17.22], [1.57, 2.66, 17.22], [0.0, 8.81, 17.22], [0.0, 5.74, 17.23], [1.57, 10.03, 17.71], [1.57, 0.9, 18.21], [0.0, 3.47, 18.26], [1.57, 5.79, 19.13], [0.0, 8.36, 19.19], [0.0, 11.52, 19.69], [1.57, 3.52, 20.16], [0.0, 6.6, 20.17], [1.57, 0.46, 20.17], [1.57, 9.69, 20.18], [0.0, 1.68, 20.65], [0.0, 4.85, 21.16], [1.57, 7.41, 21.21], [0.0, 9.74, 22.08], [1.57, 0.01, 22.13], [1.57, 3.18, 22.64], [3.14, 7.47, 23.11], [1.57, 10.55, 23.12], [0.0, 4.4, 23.12], [0.0, 1.34, 23.13], [1.57, 5.63, 23.6], [1.57, 8.79, 24.1], [0.0, 11.36, 24.16], [1.58, 1.34, 25.0], [3.14, 3.92, 25.05], [3.14, 7.11, 25.55], [1.58, 11.56, 26.15], [0.0, 2.13, 26.03], [1.57, 8.31, 26.05], [1.56, 5.21, 26.01], [3.14, 9.55, 26.62], [0.01, 0.52, 27.22], [1.58, 2.88, 27.09], [3.08, 5.12, 27.9], [1.59, 7.65, 27.96], [1.66, 8.51, 30.6], [0.05, 2.58, 28.86], [1.52, 5.86, 28.94], [0.15, 11.42, 30.63], [0.04, 8.87, 28.95], [1.69, 1.91, 30.5], [1.55, 4.17, 29.93], [3.05, 6.58, 30.06], [0.19, 8.33, 43.0], [1.76, 6.8, 41.56], [0.19, 8.33, 39.91], [1.76, 6.8, 38.34], [0.19, 8.32, 36.73], [1.76, 6.77, 35.12], [0.16, 8.31, 33.57], [1.71, 9.79, 32.02], [0.19, 5.26, 43.0], [1.76, 3.72, 41.56], [0.19, 5.26, 39.91], [1.76, 3.72, 38.34], [0.19, 5.26, 36.72], [1.76, 3.75, 35.14], [0.23, 5.24, 33.42], [1.95, 6.86, 31.84], [0.19, 2.19, 43.0], [1.76, 0.65, 41.56], [0.19, 2.19, 39.91], [1.76, 0.65, 38.34], [0.19, 2.19, 36.74], [1.75, 0.65, 35.16], [0.18, 2.21, 33.58], [1.72, 3.75, 31.82], [0.19, 11.41, 43.0], [1.76, 9.87, 41.56], [0.19, 11.41, 39.91], [1.76, 9.87, 38.34], [0.18, 11.4, 36.75], [1.75, 9.88, 35.16], [0.17, 11.42, 33.58], [1.73, 0.81, 32.02]], "largest_force_eV_per_A": 0.041}, "notes_on_the_results": {"warnings": ["Alone, the slab of CaPtO₃ carries a field, by which its bare levels were moved 0.16 eV.", "Alone, the slab of CaPtO₃ has states deep in its gap, as a face that isn't fully reconstructed does. Its bare levels, the dipole and the work may therefore be far from a real surface's, and so may the line-up where the crystals hardly bond.", "The joined cell has rearranged, moving an atom of O in CaPtO₃ by 3.3 Å, and another search could end elsewhere.", "The crystals have begun to react or mix, and the values include that. These atoms have lost at least half of their shortest bonds to their own crystal, and are bonded to the other: 2 O of CaPtO₃ (from Pt to W) and 1 Pt of CaPtO₃ (from O to W)."]}, "run_times": ["structure search with the learned potential PET-MAD and D3 (112 atoms): 296 s on 16 vCPUs (AMD EPYC).", "r²SCAN+rVV10 potentials and edges of a bulk crystal in our DFT code (10 atoms): 5 s on 16 vCPUs (AMD EPYC).", "HSE06 band edges of a bulk crystal in our DFT code (10 atoms): 6 s on 16 vCPUs (AMD EPYC).", "r²SCAN+rVV10 relaxation of a slab in our DFT code, 3 runs (32 to 112 atoms): 45 to 422 s each on 16 vCPUs (AMD EPYC).", "r²SCAN+rVV10 single point of a slab in our DFT code, 3 runs (32 to 112 atoms): 34 to 458 s each on 16 vCPUs (AMD EPYC, Intel Xeon)."]}